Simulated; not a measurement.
{"series": "Diffusion of Te along grain boundaries of Ag (fcc)", "what_changes": "the boundary", "about": "These values are gathered from the members' own records, and the series may have further members that aren't given here. A pair of members is compared in the methods that have both. The methods disagree on it if two put it in opposite orders, each by more than any stated margin, and it's otherwise too close to tell if one is within that margin. Signs are counted likewise. A percentage is null where the mean size is within the margin. Agreement between methods doesn't show that they're right.", "quantities": [{"quantity": "activation energy in the easiest direction, in eV", "methods_and_checks": ["r²SCAN forms and saddles in the DFT code, from a learned potential's search, with the other methods as single points on those structures, scaled to their own lattices. They're at 0 K, with one defect in a small periodic cell. Each activation energy counts from the lowest state in its own cell, so a boundary that binds the mover can have a higher one than the crystal and still carry more. H, B, C, N and O were made to travel only as interstitials. This sort missed its lab check, of activation energies in metals. Differences between guests in one metal were off by 0.41 eV, or 148% of their measured size. Differences between metals' self-diffusion were off by 0.50 eV, or 54% of their measured size. Most guests' measurements are of the triple product, which includes segregation, and were compared with the route's top over the guest in the perfect crystal. The median of three of our higher-energy boundaries stood for a polycrystal. Each was taken in its easiest direction, though a real polycrystal needs the harder ones too."], "members": [{"member": "Σ9 (221)[1-10] symmetric tilt boundary", "r²SCAN": 0.56, "PBEsol": 0.67, "RPBE": 0.47}, {"member": "Σ5 (310)[001] symmetric tilt boundary", "r²SCAN": 0.81, "PBEsol": 0.96, "RPBE": 0.7}, {"member": "Σ5 (210)[001] symmetric tilt boundary", "note": "For Te in place of Ag, with one Ag vacancy, at the boundary: at its highest point in either direction the two sides have sheared by 0.4 Å, which one defect couldn't do to a wide boundary, so that barrier may depend on the cell's width. For Te in place of Ag, with one Ag vacancy, at the boundary: its highest hop along [001] moves 3 atoms at once, by 6.6 Å in all, in a cell only 8.2 Å wide, so its barrier may depend on that width. For Te as an interstitial, or on a site beside an interstitial Ag atom, at the boundary: in this narrow cell it can travel through its periodic image, by a closed row of displaced atoms or by leaving a part of itself behind, which is no lone defect's route. Such forms, and the hops whose proposed paths do so, were set aside. ", "r²SCAN": 0.66, "PBEsol": 0.77, "RPBE": 0.5}], "agreement": {"margin": 0.05, "all methods": {"on_each_member's_sign": {"agree": 3, "disagree": 0}, "on_each_pair's_order": {"agree": 2, "disagree": 0, "too_close_to_tell": 1}}, "PBEsol against r²SCAN": {"on_each_member's_sign": {"agree": 3, "disagree": 0}, "on_each_pair's_order": {"agree": 3, "disagree": 0}, "mean_difference": 0.123, "mean_absolute_difference_as_percent_of_the_mean_size": 18.2, "mean_absolute_difference_in_changes_between_members_as_percent_of_their_mean_size": 16.0}, "RPBE against r²SCAN": {"on_each_member's_sign": {"agree": 3, "disagree": 0}, "on_each_pair's_order": {"agree": 2, "disagree": 0, "too_close_to_tell": 1}, "mean_difference": -0.12, "mean_absolute_difference_as_percent_of_the_mean_size": 17.7, "mean_absolute_difference_in_changes_between_members_as_percent_of_their_mean_size": 28.0}}}, {"quantity": "segregation energy of the lowest state, in eV (negative where it's bound)", "methods_and_checks": ["r²SCAN forms and saddles in the DFT code, from a learned potential's search, with the other methods as single points on those structures, scaled to their own lattices. They're at 0 K, with one defect in a small periodic cell. Each activation energy counts from the lowest state in its own cell, so a boundary that binds the mover can have a higher one than the crystal and still carry more. H, B, C, N and O were made to travel only as interstitials. This sort missed its lab check, of activation energies in metals. Differences between guests in one metal were off by 0.41 eV, or 148% of their measured size. Differences between metals' self-diffusion were off by 0.50 eV, or 54% of their measured size. Most guests' measurements are of the triple product, which includes segregation, and were compared with the route's top over the guest in the perfect crystal. The median of three of our higher-energy boundaries stood for a polycrystal. Each was taken in its easiest direction, though a real polycrystal needs the harder ones too."], "members": [{"member": "Σ9 (221)[1-10] symmetric tilt boundary", "r²SCAN": -0.34, "PBEsol": -0.34, "RPBE": -0.27}, {"member": "Σ5 (310)[001] symmetric tilt boundary", "r²SCAN": -0.64, "PBEsol": -0.7, "RPBE": -0.47}, {"member": "Σ5 (210)[001] symmetric tilt boundary", "note": "For Te in place of Ag, with one Ag vacancy, at the boundary: at its highest point in either direction the two sides have sheared by 0.4 Å, which one defect couldn't do to a wide boundary, so that barrier may depend on the cell's width. For Te in place of Ag, with one Ag vacancy, at the boundary: its highest hop along [001] moves 3 atoms at once, by 6.6 Å in all, in a cell only 8.2 Å wide, so its barrier may depend on that width. For Te as an interstitial, or on a site beside an interstitial Ag atom, at the boundary: in this narrow cell it can travel through its periodic image, by a closed row of displaced atoms or by leaving a part of itself behind, which is no lone defect's route. Such forms, and the hops whose proposed paths do so, were set aside. ", "r²SCAN": -0.62, "PBEsol": -0.64, "RPBE": -0.47}], "agreement": {"margin": 0.05, "all methods": {"on_each_member's_sign": {"agree": 3, "disagree": 0}, "on_each_pair's_order": {"agree": 2, "disagree": 0, "too_close_to_tell": 1}}, "PBEsol against r²SCAN": {"on_each_member's_sign": {"agree": 3, "disagree": 0}, "on_each_pair's_order": {"agree": 2, "disagree": 0, "too_close_to_tell": 1}, "mean_difference": -0.0267, "mean_absolute_difference_as_percent_of_the_mean_size": 5.0, "mean_absolute_difference_in_changes_between_members_as_percent_of_their_mean_size": 20.0}, "RPBE against r²SCAN": {"on_each_member's_sign": {"agree": 3, "disagree": 0}, "on_each_pair's_order": {"agree": 2, "disagree": 0, "too_close_to_tell": 1}, "mean_difference": 0.13, "mean_absolute_difference_as_percent_of_the_mean_size": 24.4, "mean_absolute_difference_in_changes_between_members_as_percent_of_their_mean_size": 33.3}}}, {"quantity": "activation energy in the easiest direction less the perfect crystal's, in eV", "methods_and_checks": ["r²SCAN forms and saddles in the DFT code, from a learned potential's search, with the other methods as single points on those structures, scaled to their own lattices. They're at 0 K, with one defect in a small periodic cell. Each activation energy counts from the lowest state in its own cell, so a boundary that binds the mover can have a higher one than the crystal and still carry more. H, B, C, N and O were made to travel only as interstitials. This sort missed its lab check, of activation energies in metals. Differences between guests in one metal were off by 0.41 eV, or 148% of their measured size. Differences between metals' self-diffusion were off by 0.50 eV, or 54% of their measured size. Most guests' measurements are of the triple product, which includes segregation, and were compared with the route's top over the guest in the perfect crystal. The median of three of our higher-energy boundaries stood for a polycrystal. Each was taken in its easiest direction, though a real polycrystal needs the harder ones too."], "members": [{"member": "Σ9 (221)[1-10] symmetric tilt boundary", "r²SCAN": -0.63, "PBEsol": -0.78, "RPBE": -0.51}, {"member": "Σ5 (310)[001] symmetric tilt boundary", "r²SCAN": -0.38, "PBEsol": -0.49, "RPBE": -0.29}, {"member": "Σ5 (210)[001] symmetric tilt boundary", "note": "For Te in place of Ag, with one Ag vacancy, at the boundary: at its highest point in either direction the two sides have sheared by 0.4 Å, which one defect couldn't do to a wide boundary, so that barrier may depend on the cell's width. For Te in place of Ag, with one Ag vacancy, at the boundary: its highest hop along [001] moves 3 atoms at once, by 6.6 Å in all, in a cell only 8.2 Å wide, so its barrier may depend on that width. For Te as an interstitial, or on a site beside an interstitial Ag atom, at the boundary: in this narrow cell it can travel through its periodic image, by a closed row of displaced atoms or by leaving a part of itself behind, which is no lone defect's route. Such forms, and the hops whose proposed paths do so, were set aside. ", "r²SCAN": -0.53, "PBEsol": -0.69, "RPBE": -0.48}], "agreement": {"margin": 0.05, "all methods": {"on_each_member's_sign": {"agree": 3, "disagree": 0}, "on_each_pair's_order": {"agree": 2, "disagree": 0, "too_close_to_tell": 1}}, "PBEsol against r²SCAN": {"on_each_member's_sign": {"agree": 3, "disagree": 0}, "on_each_pair's_order": {"agree": 3, "disagree": 0}, "mean_difference": -0.14, "mean_absolute_difference_as_percent_of_the_mean_size": 27.3, "mean_absolute_difference_in_changes_between_members_as_percent_of_their_mean_size": 20.0}, "RPBE against r²SCAN": {"on_each_member's_sign": {"agree": 3, "disagree": 0}, "on_each_pair's_order": {"agree": 2, "disagree": 0, "too_close_to_tell": 1}, "mean_difference": 0.0867, "mean_absolute_difference_as_percent_of_the_mean_size": 16.9, "mean_absolute_difference_in_changes_between_members_as_percent_of_their_mean_size": 28.0}}}, {"quantity": "activation energy of that mover's dilute flux in the easiest direction less the perfect crystal's, in eV (with the segregation energy counted)", "methods_and_checks": ["r²SCAN forms and saddles in the DFT code, from a learned potential's search, with the other methods as single points on those structures, scaled to their own lattices. They're at 0 K, with one defect in a small periodic cell. Each activation energy counts from the lowest state in its own cell, so a boundary that binds the mover can have a higher one than the crystal and still carry more. H, B, C, N and O were made to travel only as interstitials. This sort missed its lab check, of activation energies in metals. Differences between guests in one metal were off by 0.41 eV, or 148% of their measured size. Differences between metals' self-diffusion were off by 0.50 eV, or 54% of their measured size. Most guests' measurements are of the triple product, which includes segregation, and were compared with the route's top over the guest in the perfect crystal. The median of three of our higher-energy boundaries stood for a polycrystal. Each was taken in its easiest direction, though a real polycrystal needs the harder ones too."], "members": [{"member": "Σ9 (221)[1-10] symmetric tilt boundary", "r²SCAN": -0.97, "PBEsol": -1.13, "RPBE": -0.78}, {"member": "Σ5 (310)[001] symmetric tilt boundary", "r²SCAN": -1.03, "PBEsol": -1.19, "RPBE": -0.76}, {"member": "Σ5 (210)[001] symmetric tilt boundary", "note": "For Te in place of Ag, with one Ag vacancy, at the boundary: at its highest point in either direction the two sides have sheared by 0.4 Å, which one defect couldn't do to a wide boundary, so that barrier may depend on the cell's width. For Te in place of Ag, with one Ag vacancy, at the boundary: its highest hop along [001] moves 3 atoms at once, by 6.6 Å in all, in a cell only 8.2 Å wide, so its barrier may depend on that width. For Te as an interstitial, or on a site beside an interstitial Ag atom, at the boundary: in this narrow cell it can travel through its periodic image, by a closed row of displaced atoms or by leaving a part of itself behind, which is no lone defect's route. Such forms, and the hops whose proposed paths do so, were set aside. ", "r²SCAN": -1.15, "PBEsol": -1.33, "RPBE": -0.95}], "agreement": {"margin": 0.05, "all methods": {"on_each_member's_sign": {"agree": 3, "disagree": 0}, "on_each_pair's_order": {"agree": 2, "disagree": 0, "too_close_to_tell": 1}}, "PBEsol against r²SCAN": {"on_each_member's_sign": {"agree": 3, "disagree": 0}, "on_each_pair's_order": {"agree": 3, "disagree": 0}, "mean_difference": -0.167, "mean_absolute_difference_as_percent_of_the_mean_size": 15.9, "mean_absolute_difference_in_changes_between_members_as_percent_of_their_mean_size": 11.1}, "RPBE against r²SCAN": {"on_each_member's_sign": {"agree": 3, "disagree": 0}, "on_each_pair's_order": {"agree": 2, "disagree": 0, "too_close_to_tell": 1}, "mean_difference": 0.22, "mean_absolute_difference_as_percent_of_the_mean_size": 21.0, "mean_absolute_difference_in_changes_between_members_as_percent_of_their_mean_size": 44.4}}}]}